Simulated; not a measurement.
{"formula": "CaNbF7", "space_group": "P2_1/m", "property": "effective masses", "method": {"name": "r²SCAN without spin–orbit coupling or phonons, as the bare bands' conductivity masses, averaged over each edge's carriers at 300 K", "program": "The DFT code and BoltzTraP2 26.3.1"}, "notes": ["A carrier's mass is the harmonic mean over directions.", "The distance to the next band is the least at one k-point, among the states within 0.1 eV of the edge.", "Coordinates of k are in the reciprocal axes of the conventional cell.", "The remaining notes are on the crystal's structure and ground state.", "The gap of a halide in r²SCAN is typically 25 to 35% too narrow, by our tests."], "caution": "Some of these results are doubtful; see the notes after them.", "structure": {"cell": {"a": 4.757, "b": 7.016, "c": 6.522, "beta": 94.76}, "sites": [["Ca", "2e", 0.0265, 0.25, 0.3246], ["Nb", "2e", 0.4765, 0.25, 0.7818], ["F", "2e", 0.1747, 0.25, 0.9569], ["F", "2e", 0.5998, 0.25, 0.4988], ["F", "2e", 0.6704, 0.25, 0.0606], ["F", "4f", 0.1923, 0.0744, 0.6323], ["F", "4f", 0.3131, 0.5181, 0.2162]], "relaxed_in": "r²SCAN", "starting_structure": "a guess, made by putting other elements into another crystal's structure, and relaxing or resizing it with learned potentials"}, "values": {"electron_mass_mₑ": 16, "electron_masses_by_direction_mₑ": {"at 4° from the normal to the ab plane": 9.3, "at 4° from a": 22, "along b": 27}, "electron_density_of_states_mass_mₑ": 17, "effective_density_of_conduction_states_at_300_K_per_cm3": 1.7e+21, "conduction_bottom_at": "near k = (0.49, 0.29, −0.5)", "distance_to_the_next_conduction_band_eV": 0.0, "hole_mass_mₑ": 4.9, "hole_masses_by_direction_mₑ": {"along b": 2.2, "at 12° from a": 10, "at 12° from the normal to the ab plane": 16}, "hole_density_of_states_mass_mₑ": 5.6, "effective_density_of_valence_states_at_300_K_per_cm3": 3.4e+20, "valence_top_at": "Γ", "distance_to_the_next_valence_band_eV": 0.11}, "ground_state": {"method": "r²SCAN", "program": "dft", "energy_above_hull_meV_per_atom": 0, "magnetic_order": "none"}, "notes_on_the_results": {"on_the_method": {"known_error": "We have no test on bands as narrow as its electrons' and holes', whose masses depend strongly on the functional, and whose real carriers often hop as small polarons."}}, "run_times": {"this_property": ["r²SCAN single point with band energies, 4 runs (18 atoms, 48 k-points): from 8 s (bands at 78 k-points) to 16 s (bands at 320 k-points) on 16 vCPUs (AMD EPYC), summing to 50 s.", "r²SCAN single point with band energies, 2 runs (18 atoms, 48 k-points): 10 s (bands at 1 k-point) and 13 s (bands at 13 k-points) on 4 vCPUs (AMD EPYC).", "BoltzTraP2, band interpolation and Boltzmann transport (18 atoms, 10 bands, 345 irreducible k-points): 8 s on 4 vCPUs (AMD EPYC).", "Together these used 15 vCPU-minutes."]}}